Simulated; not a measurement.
{"subject": "Diffusion of Al in place of Si, with one Si vacancy, along the (131) twin boundary of TiSi2 (C54)", "series": ["Vacancies, alone or with a guest, diffusing along the (131) twin boundary of TiSi2 (C54), in which the moving element changes", "Diffusion of Al in place of Si, with one Si vacancy, along grain boundaries of TiSi2 (C54), in which the boundary changes"], "method": "Plane-wave PAW r²SCAN, at a cutoff of 360 eV, with no spin–orbit coupling, zero-point energy, tunnelling or entropy. The periodic cell has 144 sites and one defect, 8.3 Å from its images. Its size is fixed, as are the atoms at its second boundary, 13.7 Å away. The perfect crystal's cell has 96 sites, and meshes that are about as dense. A learned potential proposed the defect's forms and the hops between them, some of several atoms at once, within about 4.5 Å of the boundary. An optimiser of ours then relaxed on r²SCAN's forces the forms that might be lowest, and the forms and saddles of the lowest routes, aiming at 0.03 eV/Å, on 5 k-points and with a Gaussian smearing of 0.25 eV. Those runs had no spin. It passed by those of the host's hops that the potential, corrected by the case's DFT results, put about 0.3 eV or more under their route's top. Hops in which atoms pass from site to site in a ring round the cell, or that take an antisite about half its width from the rest of the defect, were left out. Each relaxed hop was traced from end to end, in steps that move no atom by more than about 1 Å, so a short one may have no points but its ends and its top. No frequencies were calculated. Each energy is a single point on 27 k-points, with a search for lower electronic states, extrapolated from a smearing of 0.15 eV. There the program solves a few k-points and interpolates to the rest, and the search's trials take a coarser mesh. The other methods are such single points on r²SCAN's deciding structures, on 27 k-points, scaled to their own volume of TiSi2: PBEsol (330 eV, lengths × 0.996) and RPBE (330 eV, lengths × 1.0114). Lengths, charges and moments are r²SCAN's. A route is a chain of hops that carries Al on without end, at least partly along the named direction, and its migration barrier is its highest point over that defect's lowest form. A guest and its vacancy or extra atom travel together, within about half the cell's width, so routes on which they part are left out. Of the host's atoms only Si was sent from site to site, so forms and routes with antisites weren't sought, though any that turned up count. They could raise or lower the barrier. Each migration barrier counts from the lowest state in its own cell, so where the boundary binds the mover it can have a higher one than the crystal and still carry more.", "known_errors": "In random cases without a gap, a second search, twice as hard and on another potential, changed the easiest direction's value by 0.03 eV on average (2% of the mean value), and by over 0.1 eV in 4 of 32, and the other direction's by 0.02 eV on average (1% of the mean value), and by over 0.1 eV in 3 of 32. In tests, mostly of metals' grain boundaries, a new search in a cell of about twice the area changed the easiest direction's value by 0.15 eV on average (8% of the mean value), and by over 0.1 eV in 7 of 12, and the other direction's by 0.13 eV on average (6% of the mean value), and by over 0.1 eV in 3 of 11. One ordered boundary or interface at 0 K isn't a real one, which is more disordered and has many routes. ", "lab_check": "Too few measurements could be compared to pass or fail our migration barriers in conducting compounds. The mean error of r²SCAN was 1.56 eV for 3 loosely measured activation energies of guests in films of TiN (205% of their size, with all of ours too high). Such measurements disagree widely, and a film may have open gaps between its grains.", "clean_boundary": {"method": "r²SCAN", "crystal": "C54", "disorientation_deg": 66.71, "energy_J_m2": 0.543, "excess_volume_A": -0.03, "work_of_separation_J_m2": 3.09, "roomiest_hole_radius_A": 1.89, "roomiest_hole_radius_in_the_bulk_A": 1.74, "repeat_in_coincidence_cells": 1, "found_by": "A search of 1,175 trials on interatomic potentials, ranked by the learned PET-MAD, varied the grains' slide, the boundary's number of atoms and its repeat, at the crystal's composition. r²SCAN relaxed the lowest candidates, and this is the lowest of those that ended soundly, or the simplest that ties with it."}, "in_the_perfect_crystal": [{"defect": "Al in place of Si, with one Si vacancy", "searched": {"PET-MAD": {"starts": 48, "forms": 20, "paths": 64}, "r²SCAN": {"forms": 20, "paths": 9, "further_tops_looked_at": 4}}, "forms": [{"form": "A", "Al": {"neighbours_A": {"Si": [2.55, 2.55, 2.73, 2.74, 2.74, 3.14, 3.15, 3.16, 3.18], "Ti": [2.61, 2.61, 2.78, 2.78, 2.83]}, "next_atom_beyond_those_A": 4.19, "Voronoi_volume_A3": 14.3, "from_the_nearest_Si_site_A": 0.01, "Bader_charge_e": 0.98}, "emptiest_Si_site_before_it_was_emptied": {"neighbours_A": {"Si": [2.52, 2.52, 2.67, 2.79, 2.79, 3.19, 3.19, 3.19, 3.19], "Ti": [2.55, 2.55, 2.74, 2.74, 2.78]}, "next_atom_beyond_those_A": 4.18, "Voronoi_volume_A3": 13.9}, "nearest_atom_to_that_site_now_A": 2.52, "Al_to_that_A": 5.33, "over_the_lowest_form_eV": {"r²SCAN": 0.0}}, {"form": "B", "Al": {"neighbours_A": {"Si": [2.58, 2.67, 2.7, 2.76, 3.0, 3.06, 3.19, 3.21], "Ti": [2.62, 2.64, 2.78, 2.8, 2.81]}, "next_atom_beyond_those_A": 4.16, "Voronoi_volume_A3": 15.9, "from_the_nearest_Si_site_A": 0.06, "Bader_charge_e": 0.75}, "emptiest_Si_site_before_it_was_emptied": {"neighbours_A": {"Si": [2.52, 2.52, 2.67, 2.79, 2.79, 3.19, 3.19, 3.19, 3.19], "Ti": [2.55, 2.55, 2.74, 2.74, 2.78]}, "next_atom_beyond_those_A": 4.18, "Voronoi_volume_A3": 13.9}, "nearest_atom_to_that_site_now_A": 2.47, "Al_to_that_A": 2.47, "over_the_lowest_form_eV": {"r²SCAN": 0.01}}, {"form": "C", "Al": {"neighbours_A": {"Si": [2.55, 2.55, 2.72, 2.73, 2.75, 3.14, 3.15, 3.17, 3.17], "Ti": [2.6, 2.6, 2.78, 2.8, 2.82]}, "next_atom_beyond_those_A": 4.22, "Voronoi_volume_A3": 14.3, "from_the_nearest_Si_site_A": 0.04, "Bader_charge_e": 0.97}, "emptiest_Si_site_before_it_was_emptied": {"neighbours_A": {"Si": [2.52, 2.52, 2.67, 2.79, 2.79, 3.19, 3.19, 3.19, 3.19], "Ti": [2.55, 2.55, 2.74, 2.74, 2.78]}, "next_atom_beyond_those_A": 4.18, "Voronoi_volume_A3": 13.9}, "nearest_atom_to_that_site_now_A": 2.52, "Al_to_that_A": 4.72, "over_the_lowest_form_eV": {"r²SCAN": 0.04}}, {"form": "D", "Al": {"neighbours_A": {"Si": [2.55, 2.56, 2.72, 2.75, 2.76, 3.14, 3.16, 3.17, 3.17], "Ti": [2.6, 2.61, 2.79, 2.8, 2.81]}, "next_atom_beyond_those_A": 4.21, "Voronoi_volume_A3": 14.3, "from_the_nearest_Si_site_A": 0.04, "Bader_charge_e": 0.94}, "emptiest_Si_site_before_it_was_emptied": {"neighbours_A": {"Si": [2.52, 2.52, 2.67, 2.79, 2.79, 3.19, 3.19, 3.19, 3.19], "Ti": [2.55, 2.55, 2.74, 2.74, 2.78]}, "next_atom_beyond_those_A": 4.18, "Voronoi_volume_A3": 13.9}, "nearest_atom_to_that_site_now_A": 2.52, "Al_to_that_A": 5.41, "over_the_lowest_form_eV": {"r²SCAN": 0.05}}, {"form": "E", "Al": {"neighbours_A": {"Si": [2.55, 2.55, 2.73, 2.76, 2.76, 3.14, 3.14, 3.17, 3.17], "Ti": [2.61, 2.61, 2.79, 2.79, 2.79]}, "next_atom_beyond_those_A": 4.21, "Voronoi_volume_A3": 14.3, "from_the_nearest_Si_site_A": 0.03, "Bader_charge_e": 0.91}, "emptiest_Si_site_before_it_was_emptied": {"neighbours_A": {"Si": [2.52, 2.52, 2.67, 2.79, 2.79, 3.19, 3.19, 3.19, 3.19], "Ti": [2.55, 2.55, 2.74, 2.74, 2.78]}, "next_atom_beyond_those_A": 4.18, "Voronoi_volume_A3": 13.9}, "nearest_atom_to_that_site_now_A": 2.52, "Al_to_that_A": 4.78, "over_the_lowest_form_eV": {"r²SCAN": 0.09}}], "main_hops": [{"hop": 1, "between_forms": ["B", "B"], "atoms_that_move_A": [["Al", 2.42]], "Al_at_the_top": {"neighbours_A": {"Ti": [2.53, 2.54], "Si": [2.63, 2.63, 2.64, 2.64]}, "next_atom_beyond_those_A": 3.27, "Voronoi_volume_A3": 17.8, "Bader_charge_e": 0.81}, "top_over_its_two_ends_eV": {"r²SCAN": [0.54, 0.54]}, "top_over_the_lowest_form_eV": {"r²SCAN": 0.55}}, {"hop": 2, "between_forms": ["E", "one that isn't listed"], "atoms_that_move_A": [["Si", 2.69]], "Si_at_the_top": {"neighbours_A": {"Si": [2.3, 2.42], "Ti": [2.51, 2.52, 2.55, 2.69]}, "next_atom_beyond_those_A": 3.19, "Voronoi_volume_A3": 16.8, "Bader_charge_e": -0.77}, "top_over_the_lowest_form_eV": {"r²SCAN": 0.73}}, {"hop": 3, "between_forms": ["C", "D"], "atoms_that_move_A": [["Si", 2.56]], "Si_at_the_top": {"neighbours_A": {"Ti": [2.44, 2.45], "Si": [2.6, 2.62, 2.68, 2.71]}, "next_atom_beyond_those_A": 3.19, "Voronoi_volume_A3": 17.5, "Bader_charge_e": -0.51}, "top_over_its_two_ends_eV": {"r²SCAN": [0.73, 0.72]}, "top_over_the_lowest_form_eV": {"r²SCAN": 0.77}}], "lowest_route_in_any_direction": {"hops_in_a_repeat": 36, "repeat_A": 4.75, "highest_hop": 3, "migration_barrier_eV": {"r²SCAN": 0.77, "PBEsol": 0.8, "RPBE": 0.71}}}], "at_the_boundary": [{"defect": "Al in place of Si, with one Si vacancy", "searched": {"PET-MAD": {"starts": 292, "forms": 274, "paths": 616}, "r²SCAN": {"forms": 74, "paths": 28, "further_tops_looked_at": 38}}, "forms": [{"form": "A", "Al": {"height_A": 0.8, "neighbours_A": {"Si": [2.48, 2.58, 2.86, 2.89, 2.9, 3.05], "Ti": [2.62, 2.73, 2.73, 2.91, 3.14]}, "next_atom_beyond_those_A": 3.18, "Voronoi_volume_A3": 16.7, "from_the_nearest_Si_site_A": 0.23, "Bader_charge_e": 0.95}, "emptiest_Si_site_before_it_was_emptied": {"height_A": 0.45, "neighbours_A": {"Si": [2.45, 2.54, 2.56, 2.61, 2.94, 2.98], "Ti": [2.57, 2.67, 2.69, 2.73]}, "next_atom_beyond_those_A": 3.15, "Voronoi_volume_A3": 14.1}, "nearest_atom_to_that_site_now_A": 2.35, "Al_to_that_A": 2.36, "over_the_lowest_form_eV": {"r²SCAN": 0.0}}, {"form": "B", "Al": {"height_A": 0.85, "neighbours_A": {"Si": [2.49, 2.53, 2.55, 2.77, 2.83, 3.07, 3.11, 3.18, 3.23], "Ti": [2.6, 2.67, 2.73, 2.89, 3.18]}, "next_atom_beyond_those_A": 3.73, "Voronoi_volume_A3": 14.5, "from_the_nearest_Si_site_A": 0.14, "Bader_charge_e": 1.18}, "emptiest_Si_site_before_it_was_emptied": {"height_A": 1.54, "neighbours_A": {"Si": [2.42, 2.61, 2.92, 2.94, 2.96], "Ti": [2.49, 2.51, 2.57, 2.62, 2.69]}, "next_atom_beyond_those_A": 3.13, "Voronoi_volume_A3": 14.0}, "nearest_atom_to_that_site_now_A": 2.12, "Al_to_that_A": 4.84, "over_the_lowest_form_eV": {"r²SCAN": 0.0}}, {"form": "C", "Al": {"height_A": 1.06, "neighbours_A": {"Si": [2.47, 2.56, 2.65, 2.82, 3.05, 3.1], "Ti": [2.6, 2.61, 2.63, 2.66, 2.83]}, "next_atom_beyond_those_A": 3.2, "Voronoi_volume_A3": 14.6, "from_the_nearest_Si_site_A": 0.13, "Bader_charge_e": 0.76}, "emptiest_Si_site_before_it_was_emptied": {"height_A": 0.45, "neighbours_A": {"Si": [2.45, 2.54, 2.56, 2.61, 2.94, 2.98], "Ti": [2.57, 2.67, 2.69, 2.73]}, "next_atom_beyond_those_A": 3.15, "Voronoi_volume_A3": 14.1}, "nearest_atom_to_that_site_now_A": 2.33, "Al_to_that_A": 3.03, "over_the_lowest_form_eV": {"r²SCAN": 0.44}}, {"form": "D", "Al": {"height_A": 0.43, "neighbours_A": {"Si": [2.52, 2.55, 2.57, 2.58, 2.89, 2.91, 3.04], "Ti": [2.71, 2.72, 2.75, 2.77]}, "next_atom_beyond_those_A": 3.19, "Voronoi_volume_A3": 14.8, "from_the_nearest_Si_site_A": 0.08, "Bader_charge_e": 1.24}, "emptiest_Si_site_before_it_was_emptied": {"height_A": 1.12, "neighbours_A": {"Si": [2.46, 2.51, 2.55, 2.92, 3.08], "Ti": [2.56, 2.56, 2.6, 2.63, 2.71]}, "next_atom_beyond_those_A": 3.15, "Voronoi_volume_A3": 13.8}, "nearest_atom_to_that_site_now_A": 2.22, "Al_to_that_A": 3.08, "over_the_lowest_form_eV": {"r²SCAN": 0.81}}, {"form": "E", "Al": {"height_A": 1.8, "neighbours_A": {"Si": [2.57, 2.58, 2.61, 2.82, 3.01, 3.07], "Ti": [2.63, 2.68, 2.74, 2.79, 2.87]}, "next_atom_beyond_those_A": 3.31, "Voronoi_volume_A3": 15.9, "from_the_nearest_Si_site_A": 0.15, "Bader_charge_e": 0.97}, "emptiest_Si_site_before_it_was_emptied": {"height_A": 1.42, "neighbours_A": {"Si": [2.44, 2.5, 2.53, 2.58], "Ti": [2.62, 2.63, 2.64, 2.68]}, "next_atom_beyond_those_A": 2.96, "Voronoi_volume_A3": 13.8}, "nearest_atom_to_that_site_now_A": 2.36, "Al_to_that_A": 2.36, "over_the_lowest_form_eV": {"r²SCAN": 0.84}}, {"form": "F", "Al": {"height_A": 1.34, "neighbours_A": {"Si": [2.54, 2.56, 2.68, 2.75, 2.84, 2.9, 3.18], "Ti": [2.73, 2.77, 2.77, 2.8]}, "next_atom_beyond_those_A": 3.2, "Voronoi_volume_A3": 16.0, "from_the_nearest_Si_site_A": 0.11, "Bader_charge_e": 1.1}, "emptiest_Si_site_before_it_was_emptied": {"height_A": 1.75, "neighbours_A": {"Si": [2.44, 2.5, 2.56, 2.76, 2.84], "Ti": [2.55, 2.57, 2.66, 2.7, 2.9]}, "next_atom_beyond_those_A": 3.24, "Voronoi_volume_A3": 13.8}, "nearest_atom_to_that_site_now_A": 2.37, "Al_to_that_A": 2.55, "over_the_lowest_form_eV": {"r²SCAN": 1.03}}, {"form": "G", "Al": {"height_A": 1.11, "neighbours_A": {"Si": [2.47, 2.55, 2.65, 2.76, 3.01, 3.05], "Ti": [2.59, 2.62, 2.63, 2.68, 2.84]}, "next_atom_beyond_those_A": 3.15, "Voronoi_volume_A3": 14.1, "from_the_nearest_Si_site_A": 0.1, "Bader_charge_e": 0.87}, "emptiest_Si_site_before_it_was_emptied": {"height_A": 2.67, "neighbours_A": {"Si": [2.46, 2.5, 2.61, 2.78, 2.8], "Ti": [2.54, 2.55, 2.72, 2.74, 2.8]}, "next_atom_beyond_those_A": 3.16, "Voronoi_volume_A3": 13.7}, "nearest_atom_to_that_site_now_A": 2.41, "Al_to_that_A": 4.17, "over_the_lowest_form_eV": {"r²SCAN": 1.19}}, {"form": "H", "Al": {"height_A": 1.11, "neighbours_A": {"Si": [2.47, 2.5, 2.63, 2.74, 3.0], "Ti": [2.6, 2.64, 2.64, 2.65, 2.85]}, "next_atom_beyond_those_A": 3.11, "Voronoi_volume_A3": 14.1, "from_the_nearest_Si_site_A": 0.13, "Bader_charge_e": 0.83}, "emptiest_Si_site_before_it_was_emptied": {"height_A": 2.73, "neighbours_A": {"Si": [2.51, 2.52, 2.68, 2.72, 2.8, 3.08, 3.17, 3.17, 3.18], "Ti": [2.54, 2.59, 2.72, 2.75, 2.78]}, "next_atom_beyond_those_A": 4.15, "Voronoi_volume_A3": 13.8}, "nearest_atom_to_that_site_now_A": 2.48, "Al_to_that_A": 3.24, "over_the_lowest_form_eV": {"r²SCAN": 1.27}}], "main_hops": [{"hop": 1, "between_forms": ["one that isn't listed", "one that isn't listed"], "atoms_that_move_A": [["Si", 2.7]], "Si_at_the_top": {"height_A": 0.4, "neighbours_A": {"Ti": [2.51, 2.51], "Si": [2.54, 2.62, 2.68], "Al": [2.66]}, "next_atom_beyond_those_A": 2.98, "Voronoi_volume_A3": 17.2, "Bader_charge_e": -0.7}, "top_over_the_lowest_form_eV": {"r²SCAN": 1.39}}, {"hop": 2, "between_forms": ["F", "E"], "atoms_that_move_A": [["Al", 2.42]], "Al_at_the_top": {"height_A": 1.5, "neighbours_A": {"Ti": [2.56, 2.58], "Si": [2.61, 2.65, 2.68, 2.69, 2.73]}, "next_atom_beyond_those_A": 3.27, "Voronoi_volume_A3": 17.6, "Bader_charge_e": 0.99}, "top_over_its_two_ends_eV": {"r²SCAN": [0.38, 0.57]}, "top_over_the_lowest_form_eV": {"r²SCAN": 1.41}}, {"hop": 3, "between_forms": ["D", "C"], "atoms_that_move_A": [["Al", 2.97]], "Al_at_the_top": {"height_A": 0.48, "neighbours_A": {"Si": [2.35, 2.45, 2.51, 2.52], "Ti": [2.55]}, "next_atom_beyond_those_A": 3.04, "Voronoi_volume_A3": 16.9, "Bader_charge_e": 1.46}, "top_over_its_two_ends_eV": {"r²SCAN": [0.77, 1.15]}, "top_over_the_lowest_form_eV": {"r²SCAN": 1.59}}, {"hop": 4, "between_forms": ["G", "H"], "atoms_that_move_A": [["Si", 2.62]], "Si_at_the_top": {"height_A": 2.69, "neighbours_A": {"Si": [2.27, 2.43], "Ti": [2.46, 2.49, 2.55, 2.7]}, "next_atom_beyond_those_A": 3.24, "Voronoi_volume_A3": 16.4, "Bader_charge_e": -0.6}, "top_over_its_two_ends_eV": {"r²SCAN": [0.65, 0.57]}, "top_over_the_lowest_form_eV": {"r²SCAN": 1.84}}], "lowest_route_along_[10-1]": {"hops_in_a_repeat": 10, "repeat_A": {"[10-1]": 4.88, "normal to [10-1]": 0.0}, "highest_hop": 2, "migration_barrier_eV": {"r²SCAN": 1.41, "PBEsol": 1.35, "RPBE": 1.22}}, "lowest_route_along_the_normal_to_[10-1]": {"hops_in_a_repeat": 21, "repeat_A": {"[10-1]": 1.38, "normal to [10-1]": 7.48}, "highest_hop": 4, "migration_barrier_eV": {"r²SCAN": 1.84, "PBEsol": 1.92, "RPBE": 1.71}}}], "result": {"in the perfect crystal": {"migration_barrier_eV": {"r²SCAN": 0.77, "PBEsol": 0.8, "RPBE": 0.71}}, "along [10-1]": {"migration_barrier_eV": {"r²SCAN": 1.41, "PBEsol": 1.35, "RPBE": 1.22}}, "along the normal to [10-1]": {"migration_barrier_eV": {"r²SCAN": 1.84, "PBEsol": 1.92, "RPBE": 1.71}}, "segregation_energy_eV_negative_if_bound": {"r²SCAN": -1.48, "PBEsol": -1.55, "RPBE": -1.35}, "easiest_top_over_the_lowest_state_in_the_perfect_crystal_eV": {"r²SCAN": -0.08, "PBEsol": -0.2, "RPBE": -0.13}, "easiest_direction_less_the_perfect_crystal_eV": {"r²SCAN": 0.64, "PBEsol": 0.55, "RPBE": 0.5}, "agreement": "The methods agree on the sign. In r²SCAN, PBEsol and RPBE the migration barrier is higher along the boundary. They span 0.14 eV, or 22% of the largest.", "with_the_segregation_energy_counted": {"about": "That difference plus the segregation energy is the change in the activation energy of the flux that this defect carries, while it's dilute and in equilibrium with the perfect crystal. A strongly bound one soon fills its sites, and then gains less. Another defect may carry more.", "easiest_direction_less_the_perfect_crystal_eV": {"r²SCAN": -0.84, "PBEsol": -1.0, "RPBE": -0.85}, "agreement": "The methods agree on the sign. In r²SCAN, PBEsol and RPBE that flux has a lower activation energy along the boundary. They span 0.16 eV, or 16% of the largest."}, "log10_rates": {"about": "The common logarithm of (kT/h) exp(−E/kT), per second, with that migration barrier as E. The prefactor is assumed, and entropies and correlation are left out, so it may be off by a few powers of ten. It's for a defect that is already there.", "at_100_C": {"easiest direction": {"r²SCAN": -6.2, "PBEsol": -5.3, "RPBE": -3.6, "spread": 2.6}, "perfect crystal": {"r²SCAN": 2.5, "PBEsol": 2.1, "RPBE": 3.3, "spread": 1.2}}, "at_400_C": {"easiest direction": {"r²SCAN": 2.6, "PBEsol": 3.0, "RPBE": 4.0, "spread": 1.4}, "perfect crystal": {"r²SCAN": 7.4, "PBEsol": 7.2, "RPBE": 7.8, "spread": 0.6}}}}, "structures": {"of": "Al in place of Si, with one Si vacancy, at the boundary, relaxed in r²SCAN", "cell_A": [[6.2638, 7.4844, 0.0], [-3.5063, 7.4844, 0.0], [0.0, 0.0, 27.4326]], "boundary_at_z_A": 13.72, "symbols": "Ti Ti Ti Ti Ti Ti Ti Ti Si Si Si Si Si Si Si Si Si Si Si Si Si Si Si Si Ti Ti Ti Ti Ti Ti Ti Ti Ti Ti Ti Ti Ti Ti Ti Ti Ti Ti Ti Ti Ti Ti Ti Ti Ti Ti Ti Ti Ti Ti Ti Ti Ti Ti Ti Ti Ti Ti Ti Ti Si Si Si Si Si Si Si Si Si Si Si Si Si Si Si Si Si Si Si Si Si Si Si Si Si Si Si Si Si Si Si Si Si Si Si Si Si Si Si Si Si Si Si Si Si Si Si Si Si Si Si Si Si Si Si Si Si Si Si Si Si Si Si Si Si Si Si Si Si Si Si Si Si Si Si Si Si Si Al", "lowest_form_A": [[1.4, 2.96, 0.41], [2.74, 5.87, 0.96], [4.99, 6.91, 25.63], [3.79, 4.06, 26.09], [2.78, 10.45, 0.41], [4.12, 13.36, 0.96], [6.37, 14.4, 25.63], [5.17, 11.55, 26.09], [5.22, 5.35, 0.4], [2.6, 0.58, 0.45], [0.2, 0.77, 0.92], [3.83, 3.39, 1.12], [1.33, 4.38, 25.55], [2.51, 1.89, 25.68], [2.54, 6.44, 25.9], [4.92, 1.69, 26.01], [6.6, 12.84, 0.4], [3.98, 8.06, 0.45], [1.58, 8.26, 0.92], [5.21, 10.88, 1.12], [2.71, 11.86, 25.55], [3.89, 9.37, 25.68], [3.92, 13.92, 25.9], [6.3, 9.17, 26.01], [5.13, 6.96, 2.62], [5.03, 2.36, 3.23], [2.59, 3.5, 4.99], [3.86, 6.36, 5.54], [0.05, -0.01, 7.26], [1.32, 2.87, 7.84], [3.75, 3.99, 9.52], [5.03, 6.85, 10.14], [1.23, 0.5, 11.9], [2.45, 3.38, 12.42], [4.84, 4.5, 14.11], [3.51, 1.6, 14.74], [1.16, 0.6, 16.48], [1.25, 5.14, 16.95], [3.68, 4.01, 18.72], [2.41, 1.14, 19.25], [6.22, 7.48, 20.98], [4.96, 4.61, 21.54], [2.51, 3.47, 23.24], [1.23, 0.61, 23.86], [6.51, 14.45, 2.62], [6.41, 9.85, 3.24], [3.97, 10.98, 4.99], [5.24, 13.85, 5.54], [1.43, 7.48, 7.26], [2.69, 10.34, 7.82], [5.14, 11.48, 9.55], [6.41, 14.34, 10.16], [2.62, 8.01, 11.89], [3.84, 10.86, 12.37], [6.27, 11.91, 14.12], [4.86, 9.18, 14.67], [2.51, 8.03, 16.33], [2.65, 12.66, 16.92], [5.06, 11.51, 18.68], [3.79, 8.62, 19.25], [7.6, 14.97, 20.99], [6.33, 12.09, 21.55], [3.88, 10.96, 23.24], [2.61, 8.1, 23.86], [2.58, 1.94, 2.66], [1.45, 4.49, 2.73], [3.88, 4.82, 3.23], [2.68, 7.35, 3.29], [1.42, 5.97, 4.96], [3.77, 1.01, 5.01], [1.32, 1.35, 5.51], [5.04, 3.88, 5.57], [3.75, 2.46, 7.22], [2.59, 5.01, 7.3], [5.03, 5.34, 7.8], [2.49, 0.39, 7.87], [2.58, 6.47, 9.53], [4.91, 1.51, 9.56], [2.47, 1.86, 10.11], [1.32, 4.37, 10.15], [4.9, 3.02, 11.85], [3.74, 5.55, 11.95], [3.69, 0.94, 12.28], [1.31, 5.78, 12.34], [1.07, 1.99, 14.2], [3.66, 6.91, 14.16], [2.43, 4.09, 14.86], [3.71, 5.58, 16.35], [4.82, 3.03, 16.46], [2.4, 2.7, 16.99], [3.6, 0.14, 17.0], [4.86, 1.53, 18.68], [2.51, 6.48, 18.71], [4.96, 6.16, 19.21], [1.23, 3.62, 19.29], [2.51, 5.01, 20.93], [3.68, 2.47, 21.02], [1.23, 2.13, 21.52], [3.78, 7.09, 21.57], [3.66, 0.99, 23.25], [1.36, 5.96, 23.28], [3.81, 5.6, 23.77], [4.94, 3.08, 23.83], [3.96, 9.42, 2.66], [2.82, 11.97, 2.73], [5.26, 12.3, 3.24], [4.06, 14.84, 3.3], [2.8, 13.45, 4.96], [5.15, 8.5, 5.01], [2.7, 8.83, 5.51], [6.41, 11.36, 5.57], [5.14, 9.95, 7.22], [3.97, 12.48, 7.3], [6.41, 12.84, 7.81], [3.87, 7.87, 7.87], [3.97, 13.95, 9.53], [6.29, 8.99, 9.57], [3.84, 9.34, 10.06], [2.69, 11.85, 10.12], [6.31, 10.49, 11.86], [5.14, 12.99, 11.89], [5.06, 8.44, 12.21], [2.73, 13.23, 12.28], [2.39, 9.62, 14.12], [7.34, 14.2, 14.63], [3.8, 11.64, 14.8], [5.09, 13.14, 16.27], [6.21, 10.49, 16.46], [3.76, 10.19, 16.92], [4.97, 7.65, 16.95], [6.22, 9.02, 18.69], [3.9, 13.97, 18.73], [6.34, 13.63, 19.22], [2.62, 11.1, 19.27], [3.89, 12.49, 20.93], [5.05, 9.96, 21.01], [2.62, 9.61, 21.51], [5.16, 14.57, 21.58], [5.04, 8.48, 23.24], [2.73, 13.44, 23.28], [5.18, 13.09, 23.77], [6.32, 10.57, 23.84], [6.22, 6.82, 14.52]], "top_of_the_easiest_route_A": [[1.4, 2.96, 0.41], [2.74, 5.87, 0.96], [4.99, 6.91, 25.63], [3.79, 4.06, 26.09], [2.78, 10.45, 0.41], [4.12, 13.36, 0.96], [6.37, 14.4, 25.63], [5.17, 11.55, 26.09], [5.22, 5.35, 0.4], [2.6, 0.58, 0.45], [0.2, 0.77, 0.92], [3.83, 3.39, 1.12], [1.33, 4.38, 25.55], [2.51, 1.89, 25.68], [2.54, 6.44, 25.9], [4.92, 1.69, 26.01], [6.6, 12.84, 0.4], [3.98, 8.06, 0.45], [1.58, 8.26, 0.92], [5.21, 10.88, 1.12], [2.71, 11.86, 25.55], [3.89, 9.37, 25.68], [3.92, 13.92, 25.9], [6.3, 9.17, 26.01], [5.16, 6.98, 2.62], [5.06, 2.39, 3.22], [2.65, 3.55, 4.98], [3.92, 6.42, 5.52], [0.13, 0.07, 7.24], [1.4, 2.97, 7.81], [3.86, 4.11, 9.53], [5.15, 6.96, 10.17], [1.46, 0.54, 11.8], [2.54, 3.34, 12.39], [4.77, 4.45, 14.12], [3.39, 1.51, 14.72], [1.03, 0.44, 16.36], [1.13, 5.04, 16.97], [3.58, 3.92, 18.71], [2.33, 1.05, 19.28], [6.16, 7.42, 20.99], [4.9, 4.56, 21.57], [2.48, 3.44, 23.25], [1.2, 0.59, 23.88], [6.54, 14.47, 2.62], [6.44, 9.88, 3.21], [4.03, 11.03, 4.99], [5.3, 13.9, 5.51], [1.51, 7.58, 7.25], [2.8, 10.44, 7.78], [5.26, 11.6, 9.51], [6.55, 14.52, 9.96], [2.83, 8.1, 11.81], [3.89, 10.92, 12.43], [6.13, 11.82, 14.27], [4.75, 9.04, 14.75], [2.39, 7.94, 16.36], [2.5, 12.54, 16.97], [4.97, 11.4, 18.73], [3.7, 8.54, 19.28], [7.54, 14.91, 20.98], [6.27, 12.04, 21.56], [3.86, 10.92, 23.25], [2.58, 8.07, 23.88], [2.6, 1.96, 2.67], [1.47, 4.51, 2.73], [3.91, 4.85, 3.21], [2.71, 7.38, 3.28], [1.48, 6.02, 4.96], [3.82, 1.07, 5.01], [1.38, 1.41, 5.48], [5.09, 3.94, 5.55], [3.84, 2.56, 7.2], [2.69, 5.09, 7.28], [5.13, 5.44, 7.79], [2.56, 0.49, 7.81], [2.72, 6.59, 9.54], [5.05, 1.64, 9.5], [2.6, 1.96, 10.02], [1.44, 4.57, 10.16], [5.0, 3.13, 11.77], [3.8, 5.6, 11.94], [3.9, 1.02, 12.21], [0.91, 1.93, 14.02], [3.46, 6.88, 14.09], [5.86, 6.65, 14.73], [2.33, 4.0, 14.84], [3.58, 5.48, 16.36], [4.7, 2.92, 16.44], [2.28, 2.58, 16.96], [3.48, 0.05, 17.03], [4.76, 1.45, 18.68], [2.41, 6.39, 18.73], [4.86, 6.07, 19.24], [1.15, 3.53, 19.3], [2.45, 4.95, 20.93], [3.62, 2.41, 21.02], [1.18, 2.07, 21.53], [3.72, 7.03, 21.6], [3.64, 0.96, 23.25], [1.32, 5.93, 23.28], [3.78, 5.57, 23.78], [4.92, 3.06, 23.85], [3.98, 9.44, 2.67], [2.85, 12.0, 2.73], [5.29, 12.33, 3.21], [4.09, 14.87, 3.28], [2.85, 13.51, 4.96], [5.2, 8.56, 5.0], [2.76, 8.89, 5.48], [6.48, 11.42, 5.54], [5.23, 10.03, 7.2], [4.06, 12.58, 7.28], [6.51, 12.92, 7.75], [3.96, 7.95, 7.84], [4.1, 14.03, 9.52], [6.41, 9.09, 9.54], [3.98, 9.48, 10.04], [2.84, 11.98, 10.16], [6.35, 10.74, 11.8], [5.3, 8.6, 12.27], [2.74, 13.29, 12.38], [2.29, 9.48, 14.04], [4.87, 14.26, 14.09], [7.31, 14.05, 14.7], [3.68, 11.49, 14.88], [4.96, 12.96, 16.4], [6.09, 10.38, 16.5], [3.65, 10.07, 16.99], [4.84, 7.54, 17.05], [6.14, 8.92, 18.7], [3.79, 13.88, 18.74], [6.24, 13.55, 19.24], [2.52, 11.02, 19.31], [3.83, 12.44, 20.94], [5.0, 9.89, 21.02], [2.56, 9.56, 21.54], [5.1, 14.52, 21.6], [5.01, 8.44, 23.25], [2.7, 13.41, 23.28], [5.16, 13.06, 23.78], [6.3, 10.54, 23.85], [0.34, 5.82, 12.22]]}, "run_times": ["search for forms and paths on the learned potential PET-MAD (143 atoms): 1,972 s on 16 vCPUs (Intel Xeon).", "r²SCAN relaxations of forms, paths and saddles in the DFT code, 26 runs (143 atoms): 15 to 196 s each on one H100.", "force constants on the learned potential PET-MAD, from which DFT's optimiser starts, 22 runs (143 atoms): 38 to 274 s each on 8 vCPUs (AMD EPYC, Intel Xeon).", "search for forms and paths on the learned potential PET-MAD, 24 runs (95 to 143 atoms): 2 to 497 s each on 8 vCPUs (AMD EPYC, Intel Xeon).", "r²SCAN single point, with a search for lower electronic states, in the DFT code, 25 runs (143 atoms): 28 to 61 s each on one H100.", "PBEsol stresses of the perfect crystal, for its lattice, in the DFT code (6 atoms): 76 s on 16 vCPUs (AMD EPYC).", "PBEsol single point, with a search for lower electronic states, in the DFT code, 18 runs (143 atoms): 17 to 31 s each on one H100.", "RPBE stresses of the perfect crystal, for its lattice, in the DFT code (6 atoms): 59 s on 16 vCPUs (AMD EPYC).", "RPBE single point, with a search for lower electronic states, in the DFT code, 18 runs (143 atoms): 18 to 26 s each on one H100.", "r²SCAN single point, with a search for lower electronic states, in the DFT code (144 atoms): 28 s on one H200.", "PBEsol single point, with a search for lower electronic states, in the DFT code (144 atoms): 19 s on one H200.", "RPBE single point, with a search for lower electronic states, in the DFT code (144 atoms): 22 s on one H200.", "r²SCAN relaxations of forms, paths and saddles in the DFT code, 15 runs (95 atoms): 121 to 702 s each on 8 vCPUs (AMD EPYC, AMD EPYC 9755).", "r²SCAN single point, with a search for lower electronic states, in the DFT code, 9 runs (95 to 96 atoms): 278 to 486 s each on 8 vCPUs (AMD EPYC, AMD EPYC 9755).", "PBEsol single point, with a search for lower electronic states, in the DFT code, 5 runs (95 to 96 atoms): 115 to 202 s each on 8 vCPUs (AMD EPYC, AMD EPYC 9755, Intel Xeon).", "RPBE single point, with a search for lower electronic states, in the DFT code, 5 runs (95 to 96 atoms): 99 to 184 s each on 8 vCPUs (AMD EPYC, AMD EPYC 9755)."]}